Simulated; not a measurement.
{"property": "nucleation of a metal on a surface: a small cluster, flat against heaped", "metal": "Rh", "atoms": 3, "substrate": "monolayer h-BN", "series": ["Rh clusters on monolayer h-BN, by the number of atoms", "Clusters of 3 atoms on monolayer h-BN, by the metal", "Clusters of 3 Rh atoms, by the substrate"], "slab": "It's one free-standing layer. Its cell has 50 atoms.", "method": "Plane-wave PAW DFT, with a dipole correction, a 2×2 k-mesh and 0.03 eV of Gaussian smearing, from which the energies are extrapolated to none. r²SCAN+rVV10 (cutoff 510 eV) chose the structures. PBEsol (510 eV) and rev-vdW-DF2 (510 eV) relaxed those again wherever they give a value, with no wider search. Each of these has its own lattice constant. In the DFT code each final energy had a search for lower electronic states with collinear spins, which doesn't try every magnetic order. There is no spin–orbit, zero-point or thermal term, and no vibrations were calculated. The free atom is in each method's lowest state, which needn't be the real atom's.", "search": "The learned potentials PET-MAD-S v1.6.0 and PET-OMat-S v1.0.0 (with D3) and a third one relaxed 370 random, grown and altered starts, and any that split or came within 4.3 Å of its periodic image was dropped. r²SCAN+rVV10 at 450 eV on a 1×1 k-mesh shifted off Γ began to relax 23 of their low structures, and went on with 6, of which 3 had the full settings. A potential also chose some of the relaxations' steps, but every structure here ends on DFT's own forces (at most 0.06 eV/Å, or 0.08 in the other relaxed methods).", "definitions": "A cluster is heaped if an atom sits on top of others, or stands over 1.2 Å above one and clearly further from the slab, so an upright one counts. Any other is called flat, and can be tilted, puckered or even three-dimensional. Either may be a saddle. One under which a bond of the slab has parted counts apart, as reacted. Reactions, alloying and defects weren't searched for. But for their difference, the energies are of the lower of flat and heaped, and a positive binding is a gain.", "known_errors": "This method missed our own marks against measurements. In r²SCAN+rVV10, dimers' binding on metals had a median error of 47% (0.09 eV; always guessing the measured median gives 34%), too strong in 6 of 14, with the right sign in 10 of 11 changes over 0.1 eV. Lone atoms' binding, nearly all on metals, had a median error of 26% (0.53 eV; always guessing the measured median gives 15%), too strong in 21 of 26, with the right sign in 48 of 62 changes over 0.1 eV. Whether the flat cluster of six is the lower gave the observed wetting in 50 of 59 pairs, and wrongly said 'wets' in 9 and 'does not wet' in 0, while guessing that metals alone are wetted gets 50. No nitride, silica or passivated face was among these. A search of twice the effort from another seed, on 25 random pairs of this sort, ended over 0.1 eV lower for 8 of 129 structures and as much higher for 1 (by at most 1.2 eV, or 11% of that one's binding against free atoms). It found 6 forms that the first hadn't, and missed 3. With a denser mesh (and a metal one layer thicker) or a wider sheet, the binding per atom of 12 clusters of four against free atoms moved by at most 0.09 eV (2%). Heaped less flat moved by at most 0.11 eV (10% of its mean size), but for one case whose new search missed the lowest heap, by 2.0 eV.", "energies_eV": {"heaped less flat, for the whole cluster (positive if flat is lower)": {"r²SCAN+rVV10": -0.11, "PBEsol": -0.25, "rev-vdW-DF2": -0.33}, "binding per atom, against lone adatoms": {"r²SCAN+rVV10": 1.39, "PBEsol": 1.41, "rev-vdW-DF2": 1.39}, "binding of the last atom, against a lone adatom": {"r²SCAN+rVV10": 2.44, "PBEsol": 2.31, "rev-vdW-DF2": 2.33}, "energy per atom over the bulk metal": {"r²SCAN+rVV10": 3.4, "PBEsol": 3.57, "rev-vdW-DF2": 3.36}, "binding per atom, against free atoms": {"r²SCAN+rVV10": 2.39, "PBEsol": 3.1, "rev-vdW-DF2": 2.75}}, "agreement_on_the_sign": {"heaped less flat, for the whole cluster (positive if flat is lower)": "all 3 methods agree", "binding per atom, against lone adatoms": "all 3 methods agree"}, "structures_in_r²SCAN+rVV10": {"surface_cell_ang": [[12.5, 0.0], [6.25, 10.82]], "flat": {"shape": "planar", "raised_atoms": 0, "distances_between_neighbours_ang": [2.42, 2.55, 2.65], "each_atom's_nearest_in_the_slab_ang": ["N 2.32, B 2.66", "N 2.23, B 2.34", "N 2.20, B 2.50, B 2.52"], "heights_over_the_clean_slab's_highest_atom_but_H_ang": [2.45, 2.27, 2.14], "largest_move_of_a_slab_atom_but_H_ang": 0.22, "bader_charge_e": 0.14, "atoms'_Hirshfeld_moments_muB": [1.9, 1.5, 1.4], "moment_of_the_cell_muB": 5.0, "highest_filled_and_lowest_empty_level_on_the_mesh_from_the_vacuum_eV": [-4.48, -3.72], "binding_within_the_cluster_lifted_off_and_frozen_eV": 5.42, "binding_of_that_frozen_cluster_to_the_slab_eV": 1.65, "distance_to_its_periodic_image_ang": 9.9, "atoms_from_its_middle_ang": ["Rh -0.15 1.39 0.17", "Rh 1.38 -0.48 -0.02", "Rh -1.23 -0.91 -0.15"], "nearest_slab_atoms_ang": ["N -1.16 -0.80 -2.35", "N 1.36 -0.82 -2.22", "N 0.09 1.38 -2.14", "B 1.36 0.64 -2.07", "B 0.09 -1.54 -2.17", "B -2.42 -1.53 -2.28", "B -1.18 0.65 -2.18", "B 2.61 -1.54 -2.25", "B 0.09 2.82 -2.20", "N 2.61 1.37 -2.25", "N -2.41 -2.98 -2.29", "N -3.66 -0.80 -2.31", "N 0.09 -2.98 -2.28", "N 3.85 -0.80 -2.28", "N -2.42 1.37 -2.32", "N -1.16 3.53 -2.26"]}, "heaped": {"shape": "planar", "raised_atoms": 1, "distances_between_neighbours_ang": [2.38, 2.41, 2.41], "each_atom's_nearest_in_the_slab_ang": ["N 2.22, B 2.40", "N 2.22, B 2.42", "B 4.42"], "heights_over_the_clean_slab's_highest_atom_but_H_ang": [2.19, 2.2, 4.25], "largest_move_of_a_slab_atom_but_H_ang": 0.09, "bader_charge_e": 0.07, "atoms'_Hirshfeld_moments_muB": [0.7, 0.7, 1.6], "moment_of_the_cell_muB": 3.0, "highest_filled_and_lowest_empty_level_on_the_mesh_from_the_vacuum_eV": [-4.55, -3.62], "binding_within_the_cluster_lifted_off_and_frozen_eV": 5.65, "binding_of_that_frozen_cluster_to_the_slab_eV": 1.52, "distance_to_its_periodic_image_ang": 10.1, "atoms_from_its_middle_ang": ["Rh -0.71 -0.97 -0.69", "Rh 0.47 1.11 -0.68", "Rh 0.25 -0.14 1.37"], "nearest_slab_atoms_ang": ["N -1.07 -0.82 -2.87", "N 0.19 1.36 -2.87", "B 0.21 -1.55 -2.82", "B 1.46 0.61 -2.83", "B -1.08 0.63 -2.82", "B -2.33 -1.55 -2.86", "B 0.19 2.81 -2.86", "N 0.19 -2.99 -2.86", "N 2.70 1.35 -2.86", "N 1.45 -0.83 -2.97", "N -2.31 -2.99 -2.85", "N 1.44 3.51 -2.85"]}}, "lone_adatom": {"binding_against_the_free_atom_eV": {"r²SCAN+rVV10": 1.0, "PBEsol": 1.7, "rev-vdW-DF2": 1.36}, "in_r²SCAN+rVV10": {"each_atom's_nearest_in_the_slab_ang": ["N 2.12, B 2.28, B 2.29"], "heights_over_the_clean_slab's_highest_atom_but_H_ang": [2.01], "largest_move_of_a_slab_atom_but_H_ang": 0.11, "bader_charge_e": 0.12, "atoms'_Hirshfeld_moments_muB": [0.9], "moment_of_the_cell_muB": 1.0, "highest_filled_and_lowest_empty_level_on_the_mesh_from_the_vacuum_eV": [-4.09, -2.95]}}, "free_atom's_unpaired_electrons": {"r²SCAN+rVV10": 3.0, "PBEsol": 3.0, "rev-vdW-DF2": 3.0, "HSE06+D3(BJ)": 3.0}, "bulk_metal_cohesive_energy_eV": {"r²SCAN+rVV10": 5.79, "PBEsol": 6.67, "rev-vdW-DF2": 6.11}, "clean_slab_in_r²SCAN+rVV10": {"band_edges_from_the_vacuum_on_a_3x3_mesh_through_Gamma_eV": [-6.04, -0.84]}, "other_runs": "Those of the lone adatom, the clean slab and the other references are in this pair's record of two atoms, and each smaller cluster's in its own.", "run_times": ["relaxations with a learned potential, and not DFT, 4 runs (53 atoms): 1 to 15 s each on one shared H100.", "search for a cluster's structures on the learned potential PET-MAD-S v1.6.0 (53 atoms): 230 s on 8 vCPUs (AMD EPYC).", "search for a cluster's structures on the learned potential PET-OMat-S v1.0.0 (53 atoms): 425 s on 8 vCPUs (AMD EPYC).", "r²SCAN+rVV10 points of a first look at a cluster, in the DFT code, 13 runs (53 atoms): 65 to 353 s each on 8 vCPUs (AMD EPYC, AMD EPYC 9755, Intel Xeon).", "r²SCAN+rVV10 points of a first look at a cluster (first steps chosen on PET-MAD-S v1.6.0, corrected to them), in the DFT code, 5 runs (53 atoms): 66 to 264 s each on 8 vCPUs (AMD EPYC).", "r²SCAN+rVV10 points of a first look at a cluster (first steps chosen on PET-OMat-S v1.0.0, corrected to them), in the DFT code, 5 runs (53 atoms): 91 to 437 s each on 8 vCPUs (AMD EPYC, Intel Xeon).", "r²SCAN+rVV10 points that relax a cluster, in the DFT code, 4 runs (53 atoms): 142 to 752 s each on 8 vCPUs (AMD EPYC, Intel Xeon).", "r²SCAN+rVV10 points that relax a cluster (first steps chosen on PET-MAD-S v1.6.0, corrected to them), in the DFT code, 2 runs (53 atoms): 163 to 177 s each on 8 vCPUs (Intel Xeon).", "r²SCAN+rVV10 points that relax a cluster, with the search for lower states, in the DFT code, 2 runs (53 atoms): 376 to 987 s each on 16 vCPUs (AMD EPYC, Intel Xeon).", "r²SCAN+rVV10 points that relax a cluster, with the search for lower states (first steps chosen on PET-MAD-S v1.6.0, corrected to them), in the DFT code (53 atoms): 365 s on 16 vCPUs (AMD EPYC).", "PBEsol points that relax a cluster, with the search for lower states, in the DFT code (53 atoms): 133 s on 16 vCPUs (AMD EPYC).", "rev-vdW-DF2 points that relax a cluster, with the search for lower states, in the DFT code (53 atoms): 288 s on 16 vCPUs (AMD EPYC).", "r²SCAN+rVV10 single points of a cluster lifted off its slab, with the search for lower states, in the DFT code, 2 runs (3 atoms): 386 to 808 s each on 8 vCPUs (AMD EPYC 9755, Intel Xeon).", "PBEsol points that relax a cluster, with the search for lower states (first steps chosen on PET-MAD-S v1.6.0, corrected to them), in the DFT code (53 atoms): 229 s on 16 vCPUs (AMD EPYC).", "rev-vdW-DF2 points that relax a cluster, with the search for lower states (first steps chosen on PET-MAD-S v1.6.0, corrected to them), in the DFT code (53 atoms): 211 s on 16 vCPUs (Intel Xeon 6975P-C)."]}